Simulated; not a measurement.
{"series": "On bare α-Al₂O₃(0001), a reagent hands one F to one Al atom, while the rest of it bonds to an O atom", "what_changes": "the reagent", "about": "These values are gathered from the members' own records, and the series may have further members that aren't given here. A pair of members is compared in the methods that have both. The methods disagree on it if two put it in opposite orders, each by more than any stated margin, and it's otherwise too close to tell if one is within that margin. Signs are counted likewise. A percentage is null where the mean size is within the margin. Agreement between methods doesn't show that they're right.", "quantities": [{"quantity": "the barrier from the lowest earlier minimum on the surface to the saddle, in eV", "methods_and_checks": ["A model of a step in thermal atomic layer etching. Materials and reagents are varied systematically, so this pair needn't be a known or workable etch. A star marks what is bound to the surface. Each gas is the one written molecule, though some would condense or form dimers, as those of Al and Ga do strongly. Plane-wave PAW DFT on slabs in the DFT code, with no zero-point terms. A learned potential proposed the structures, r²SCAN+rVV10 converged them, and any other method is a single point on those. This sort of step hasn't been checked against measurements on surfaces. RPBE has no dispersion term, so can put a state that dispersion binds, as it does a large adsorbed molecule, far too high. The methods' agreement is therefore also counted without it. A search with twice the effort and another seed led DFT to a highest saddle or a product over 0.1 eV lower in 8 of 28 repeated cases (by up to 1.19 eV), and to another sort of outcome in 3. On bare oxides alone, it found a lower one in 4 of 7. Products in which the halogen has also taken the site of one of the surface's O weren't sought, so the series leave out the few that turned up. "], "members": [{"member": "BF₃", "note": "O* + BF₃ → O–BF₂* + F*. B goes to a bridging O of the same Al atom. The B–O bond forms before the path's start. Any barrier on the way into that adduct is unknown. Its own record lists a doubt.", "r²SCAN+rVV10": 0.06, "HSE06-D3(BJ)": 0.07, "rev-vdW-DF2": 0.03, "RPBE": -0.04, "ωB97M-V": 0.05}, {"member": "CF₄", "note": "O* + CF₄ → O–CF₃* + F*. C goes to a bridging O of the same Al atom. Other bonds have also changed by the path's end. Its own record lists a doubt.", "r²SCAN+rVV10": 1.69, "HSE06-D3(BJ)": 1.89, "rev-vdW-DF2": 1.61, "RPBE": 1.73}, {"member": "COF₂", "note": "O* + COF₂ → O–COF* + F*. C goes to a bridging O that isn't bonded to that Al atom. Another pose relaxed to a reacted state, so there may be an easier way. The C–O bond is already made at the path's start, so its saddle is only a later part's, and an earlier one may lie higher. Its own record lists a doubt.", "r²SCAN+rVV10": 0.26, "HSE06-D3(BJ)": 0.4, "rev-vdW-DF2": 0.2, "RPBE": 0.21, "ωB97M-V": 0.33}, {"member": "MoF₆", "note": "O* + MoF₆ → O–MoF₅* + F*. Mo goes to a bridging O that isn't bonded to that Al atom. Other bonds have also changed by the path's end. Another bond has changed by its saddle, so its barrier may be partly another reaction's. Its own record lists a doubt.", "r²SCAN+rVV10": 0.07, "HSE06-D3(BJ)": 0.02, "rev-vdW-DF2": 0.0, "RPBE": -0.19, "ωB97M-V": 0.02}, {"member": "NbF₅", "note": "O* + NbF₅ → O–NbF₄* + F*. Nb goes to a bridging O of the same Al atom. The Nb–O bond is already made at the path's start, and its forming may have a barrier.", "r²SCAN+rVV10": 0.13, "HSE06-D3(BJ)": 0.1, "rev-vdW-DF2": 0.08, "RPBE": -0.03, "ωB97M-V": 0.11}, {"member": "SF₄", "note": "O* + SF₄ → O–SF₃* + F*. S goes to a bridging O that isn't bonded to that Al atom. No saddle was found on its path, and the barrier is unknown."}, {"member": "SiF₄", "note": "O* + SiF₄ → O–SiF₃* + F*. Si goes to a bridging O that isn't bonded to that Al atom. Its own record lists a doubt. Its saddle is very loose, or another motion's.", "r²SCAN+rVV10": 0.43, "HSE06-D3(BJ)": 0.43, "rev-vdW-DF2": 0.36, "RPBE": 0.34, "ωB97M-V": 0.42}, {"member": "TiF₄", "note": "O* + TiF₄ → O–TiF₃* + F*. Ti goes to a bridging O that isn't bonded to that Al atom. The Ti–O bond is already made at the path's start, and its forming may have a barrier.", "r²SCAN+rVV10": 0.14, "HSE06-D3(BJ)": 0.1, "rev-vdW-DF2": 0.08, "RPBE": -0.02, "ωB97M-V": 0.12}], "agreement": {"margin": 0.03, "all methods but RPBE": {"on_each_member's_sign": {"agree": 5, "disagree": 0, "too_close_to_tell": 2}, "on_each_pair's_order": {"agree": 16, "disagree": 0, "too_close_to_tell": 5}}, "all methods": {"on_each_member's_sign": {"agree": 3, "disagree": 2, "too_close_to_tell": 2}, "on_each_pair's_order": {"agree": 16, "disagree": 0, "too_close_to_tell": 5}}, "HSE06-D3(BJ) against r²SCAN+rVV10": {"on_each_member's_sign": {"agree": 6, "disagree": 0, "too_close_to_tell": 1}, "on_each_pair's_order": {"agree": 16, "disagree": 0, "too_close_to_tell": 5}, "mean_difference": 0.0329, "mean_absolute_difference_as_percent_of_the_mean_size": 16.9, "mean_absolute_difference_in_changes_between_members_as_percent_of_their_mean_size": 20.0}, "rev-vdW-DF2 against r²SCAN+rVV10": {"on_each_member's_sign": {"agree": 5, "disagree": 0, "too_close_to_tell": 2}, "on_each_pair's_order": {"agree": 19, "disagree": 0, "too_close_to_tell": 2}, "mean_difference": -0.06, "mean_absolute_difference_as_percent_of_the_mean_size": 15.1, "mean_absolute_difference_in_changes_between_members_as_percent_of_their_mean_size": 3.5}, "ωB97M-V against r²SCAN+rVV10": {"on_each_member's_sign": {"agree": 5, "disagree": 0, "too_close_to_tell": 1}, "on_each_pair's_order": {"agree": 13, "disagree": 0, "too_close_to_tell": 2}, "mean_difference": -0.00667, "mean_absolute_difference_as_percent_of_the_mean_size": 16.5, "mean_absolute_difference_in_changes_between_members_as_percent_of_their_mean_size": 26.3}, "RPBE against r²SCAN+rVV10": {"on_each_member's_sign": {"agree": 3, "disagree": 2, "too_close_to_tell": 2}, "on_each_pair's_order": {"agree": 17, "disagree": 0, "too_close_to_tell": 4}, "mean_difference": -0.111, "mean_absolute_difference_as_percent_of_the_mean_size": 30.9, "mean_absolute_difference_in_changes_between_members_as_percent_of_their_mean_size": 20.7}}}, {"quantity": "the largest rise on the whole way from the reactants to the products, any desorption included, in eV", "methods_and_checks": ["A model of a step in thermal atomic layer etching. Materials and reagents are varied systematically, so this pair needn't be a known or workable etch. A star marks what is bound to the surface. Each gas is the one written molecule, though some would condense or form dimers, as those of Al and Ga do strongly. Plane-wave PAW DFT on slabs in the DFT code, with no zero-point terms. A learned potential proposed the structures, r²SCAN+rVV10 converged them, and any other method is a single point on those. This sort of step hasn't been checked against measurements on surfaces. RPBE has no dispersion term, so can put a state that dispersion binds, as it does a large adsorbed molecule, far too high. The methods' agreement is therefore also counted without it. A search with twice the effort and another seed led DFT to a highest saddle or a product over 0.1 eV lower in 8 of 28 repeated cases (by up to 1.19 eV), and to another sort of outcome in 3. On bare oxides alone, it found a lower one in 4 of 7. Products in which the halogen has also taken the site of one of the surface's O weren't sought, so the series leave out the few that turned up. "], "members": [{"member": "BF₃", "note": "O* + BF₃ → O–BF₂* + F*. B goes to a bridging O of the same Al atom. The B–O bond forms before the path's start. Any barrier on the way into that adduct is unknown. Its own record lists a doubt.", "r²SCAN+rVV10": 0.06, "HSE06-D3(BJ)": 0.07, "rev-vdW-DF2": 0.03, "RPBE": 0.0, "ωB97M-V": 0.05}, {"member": "CF₄", "note": "O* + CF₄ → O–CF₃* + F*. C goes to a bridging O of the same Al atom. Other bonds have also changed by the path's end. Its own record lists a doubt.", "r²SCAN+rVV10": 1.69, "HSE06-D3(BJ)": 1.89, "rev-vdW-DF2": 1.61, "RPBE": 1.86}, {"member": "COF₂", "note": "O* + COF₂ → O–COF* + F*. C goes to a bridging O that isn't bonded to that Al atom. Another pose relaxed to a reacted state, so there may be an easier way. The C–O bond is already made at the path's start, so its saddle is only a later part's, and an earlier one may lie higher. Its own record lists a doubt.", "r²SCAN+rVV10": 0.26, "HSE06-D3(BJ)": 0.4, "rev-vdW-DF2": 0.2, "RPBE": 0.21, "ωB97M-V": 0.33}, {"member": "MoF₆", "note": "O* + MoF₆ → O–MoF₅* + F*. Mo goes to a bridging O that isn't bonded to that Al atom. Other bonds have also changed by the path's end. Another bond has changed by its saddle, so its barrier may be partly another reaction's. Its own record lists a doubt.", "r²SCAN+rVV10": 0.07, "HSE06-D3(BJ)": 0.02, "rev-vdW-DF2": 0.0, "RPBE": 0.0, "ωB97M-V": 0.02}, {"member": "NbF₅", "note": "O* + NbF₅ → O–NbF₄* + F*. Nb goes to a bridging O of the same Al atom. The Nb–O bond is already made at the path's start, and its forming may have a barrier.", "r²SCAN+rVV10": 0.13, "HSE06-D3(BJ)": 0.1, "rev-vdW-DF2": 0.08, "RPBE": 0.0, "ωB97M-V": 0.11}, {"member": "SF₄", "note": "O* + SF₄ → O–SF₃* + F*. S goes to a bridging O that isn't bonded to that Al atom. No saddle was found on its path, and the barrier is unknown."}, {"member": "SiF₄", "note": "O* + SiF₄ → O–SiF₃* + F*. Si goes to a bridging O that isn't bonded to that Al atom. Its own record lists a doubt. Its saddle is very loose, or another motion's.", "r²SCAN+rVV10": 0.43, "HSE06-D3(BJ)": 0.43, "rev-vdW-DF2": 0.36, "RPBE": 0.34, "ωB97M-V": 0.42}, {"member": "TiF₄", "note": "O* + TiF₄ → O–TiF₃* + F*. Ti goes to a bridging O that isn't bonded to that Al atom. The Ti–O bond is already made at the path's start, and its forming may have a barrier.", "r²SCAN+rVV10": 0.14, "HSE06-D3(BJ)": 0.1, "rev-vdW-DF2": 0.08, "RPBE": -0.02, "ωB97M-V": 0.12}], "agreement": {"margin": 0.03, "all methods but RPBE": {"on_each_member's_sign": {"agree": 5, "disagree": 0, "too_close_to_tell": 2}, "on_each_pair's_order": {"agree": 16, "disagree": 0, "too_close_to_tell": 5}}, "all methods": {"on_each_member's_sign": {"agree": 3, "disagree": 0, "too_close_to_tell": 4}, "on_each_pair's_order": {"agree": 14, "disagree": 0, "too_close_to_tell": 7}}, "HSE06-D3(BJ) against r²SCAN+rVV10": {"on_each_member's_sign": {"agree": 6, "disagree": 0, "too_close_to_tell": 1}, "on_each_pair's_order": {"agree": 16, "disagree": 0, "too_close_to_tell": 5}, "mean_difference": 0.0329, "mean_absolute_difference_as_percent_of_the_mean_size": 16.9, "mean_absolute_difference_in_changes_between_members_as_percent_of_their_mean_size": 20.0}, "rev-vdW-DF2 against r²SCAN+rVV10": {"on_each_member's_sign": {"agree": 5, "disagree": 0, "too_close_to_tell": 2}, "on_each_pair's_order": {"agree": 19, "disagree": 0, "too_close_to_tell": 2}, "mean_difference": -0.06, "mean_absolute_difference_as_percent_of_the_mean_size": 15.1, "mean_absolute_difference_in_changes_between_members_as_percent_of_their_mean_size": 3.5}, "ωB97M-V against r²SCAN+rVV10": {"on_each_member's_sign": {"agree": 5, "disagree": 0, "too_close_to_tell": 1}, "on_each_pair's_order": {"agree": 13, "disagree": 0, "too_close_to_tell": 2}, "mean_difference": -0.00667, "mean_absolute_difference_as_percent_of_the_mean_size": 16.5, "mean_absolute_difference_in_changes_between_members_as_percent_of_their_mean_size": 26.3}, "RPBE against r²SCAN+rVV10": {"on_each_member's_sign": {"agree": 3, "disagree": 0, "too_close_to_tell": 4}, "on_each_pair's_order": {"agree": 15, "disagree": 0, "too_close_to_tell": 6}, "mean_difference": -0.0557, "mean_absolute_difference_as_percent_of_the_mean_size": 26.3, "mean_absolute_difference_in_changes_between_members_as_percent_of_their_mean_size": 20.6}}}, {"quantity": "the saddle's energy from the gas, in eV", "methods_and_checks": ["A model of a step in thermal atomic layer etching. Materials and reagents are varied systematically, so this pair needn't be a known or workable etch. A star marks what is bound to the surface. Each gas is the one written molecule, though some would condense or form dimers, as those of Al and Ga do strongly. Plane-wave PAW DFT on slabs in the DFT code, with no zero-point terms. A learned potential proposed the structures, r²SCAN+rVV10 converged them, and any other method is a single point on those. This sort of step hasn't been checked against measurements on surfaces. RPBE has no dispersion term, so can put a state that dispersion binds, as it does a large adsorbed molecule, far too high. The methods' agreement is therefore also counted without it. A search with twice the effort and another seed led DFT to a highest saddle or a product over 0.1 eV lower in 8 of 28 repeated cases (by up to 1.19 eV), and to another sort of outcome in 3. On bare oxides alone, it found a lower one in 4 of 7. Products in which the halogen has also taken the site of one of the surface's O weren't sought, so the series leave out the few that turned up. "], "members": [{"member": "BF₃", "note": "O* + BF₃ → O–BF₂* + F*. B goes to a bridging O of the same Al atom. The B–O bond forms before the path's start. Any barrier on the way into that adduct is unknown. Its own record lists a doubt.", "r²SCAN+rVV10": -1.73, "HSE06-D3(BJ)": -1.55, "rev-vdW-DF2": -1.52, "RPBE": -0.87, "ωB97M-V": -1.69}, {"member": "CF₄", "note": "O* + CF₄ → O–CF₃* + F*. C goes to a bridging O of the same Al atom. Other bonds have also changed by the path's end. Its own record lists a doubt.", "r²SCAN+rVV10": 1.23, "HSE06-D3(BJ)": 1.56, "rev-vdW-DF2": 1.3, "RPBE": 1.86}, {"member": "COF₂", "note": "O* + COF₂ → O–COF* + F*. C goes to a bridging O that isn't bonded to that Al atom. Another pose relaxed to a reacted state, so there may be an easier way. The C–O bond is already made at the path's start, so its saddle is only a later part's, and an earlier one may lie higher. Its own record lists a doubt.", "r²SCAN+rVV10": -1.07, "HSE06-D3(BJ)": -0.8, "rev-vdW-DF2": -0.89, "RPBE": -0.1, "ωB97M-V": -0.96}, {"member": "MoF₆", "note": "O* + MoF₆ → O–MoF₅* + F*. Mo goes to a bridging O that isn't bonded to that Al atom. Other bonds have also changed by the path's end. Another bond has changed by its saddle, so its barrier may be partly another reaction's. Its own record lists a doubt.", "r²SCAN+rVV10": -2.31, "HSE06-D3(BJ)": -2.19, "rev-vdW-DF2": -2.05, "RPBE": -1.34, "ωB97M-V": -2.27}, {"member": "NbF₅", "note": "O* + NbF₅ → O–NbF₄* + F*. Nb goes to a bridging O of the same Al atom. The Nb–O bond is already made at the path's start, and its forming may have a barrier.", "r²SCAN+rVV10": -4.44, "HSE06-D3(BJ)": -4.24, "rev-vdW-DF2": -3.91, "RPBE": -2.53, "ωB97M-V": -4.29}, {"member": "SF₄", "note": "O* + SF₄ → O–SF₃* + F*. S goes to a bridging O that isn't bonded to that Al atom. No saddle was found on its path, and the barrier is unknown."}, {"member": "SiF₄", "note": "O* + SiF₄ → O–SiF₃* + F*. Si goes to a bridging O that isn't bonded to that Al atom. Its own record lists a doubt. Its saddle is very loose, or another motion's.", "r²SCAN+rVV10": -1.87, "HSE06-D3(BJ)": -1.77, "rev-vdW-DF2": -1.65, "RPBE": -0.86, "ωB97M-V": -1.84}, {"member": "TiF₄", "note": "O* + TiF₄ → O–TiF₃* + F*. Ti goes to a bridging O that isn't bonded to that Al atom. The Ti–O bond is already made at the path's start, and its forming may have a barrier.", "r²SCAN+rVV10": -4.42, "HSE06-D3(BJ)": -4.27, "rev-vdW-DF2": -3.89, "RPBE": -2.77, "ωB97M-V": -4.21}], "agreement": {"margin": 0.03, "all methods but RPBE": {"on_each_member's_sign": {"agree": 7, "disagree": 0}, "on_each_pair's_order": {"agree": 20, "disagree": 0, "too_close_to_tell": 1}}, "all methods": {"on_each_member's_sign": {"agree": 7, "disagree": 0}, "on_each_pair's_order": {"agree": 19, "disagree": 1, "too_close_to_tell": 1}}, "HSE06-D3(BJ) against r²SCAN+rVV10": {"on_each_member's_sign": {"agree": 7, "disagree": 0}, "on_each_pair's_order": {"agree": 20, "disagree": 0, "too_close_to_tell": 1}, "mean_difference": 0.193, "mean_absolute_difference_as_percent_of_the_mean_size": 7.9, "mean_absolute_difference_in_changes_between_members_as_percent_of_their_mean_size": 4.3}, "rev-vdW-DF2 against r²SCAN+rVV10": {"on_each_member's_sign": {"agree": 7, "disagree": 0}, "on_each_pair's_order": {"agree": 20, "disagree": 0, "too_close_to_tell": 1}, "mean_difference": 0.286, "mean_absolute_difference_as_percent_of_the_mean_size": 11.7, "mean_absolute_difference_in_changes_between_members_as_percent_of_their_mean_size": 8.8}, "ωB97M-V against r²SCAN+rVV10": {"on_each_member's_sign": {"agree": 6, "disagree": 0}, "on_each_pair's_order": {"agree": 14, "disagree": 0, "too_close_to_tell": 1}, "mean_difference": 0.0967, "mean_absolute_difference_as_percent_of_the_mean_size": 3.7, "mean_absolute_difference_in_changes_between_members_as_percent_of_their_mean_size": 5.1}, "RPBE against r²SCAN+rVV10": {"on_each_member's_sign": {"agree": 7, "disagree": 0}, "on_each_pair's_order": {"agree": 19, "disagree": 0, "too_close_to_tell": 2}, "mean_difference": 1.14, "mean_absolute_difference_as_percent_of_the_mean_size": 46.9, "mean_absolute_difference_in_changes_between_members_as_percent_of_their_mean_size": 22.5}}}, {"quantity": "the adsorption energy, in eV", "methods_and_checks": ["A model of a step in thermal atomic layer etching. Materials and reagents are varied systematically, so this pair needn't be a known or workable etch. A star marks what is bound to the surface. Each gas is the one written molecule, though some would condense or form dimers, as those of Al and Ga do strongly. Plane-wave PAW DFT on slabs in the DFT code, with no zero-point terms. A learned potential proposed the structures, r²SCAN+rVV10 converged them, and any other method is a single point on those. This sort of step hasn't been checked against measurements on surfaces. RPBE has no dispersion term, so can put a state that dispersion binds, as it does a large adsorbed molecule, far too high. The methods' agreement is therefore also counted without it. A search with twice the effort and another seed led DFT to a highest saddle or a product over 0.1 eV lower in 8 of 28 repeated cases (by up to 1.19 eV), and to another sort of outcome in 3. On bare oxides alone, it found a lower one in 4 of 7. Products in which the halogen has also taken the site of one of the surface's O weren't sought, so the series leave out the few that turned up. "], "members": [{"member": "BF₃", "note": "O* + BF₃ → O–BF₂* + F*. The gas is bound as an adduct, by its B to the surface's O. A ligand has all but passed to the surface. Its own record lists a doubt.", "r²SCAN+rVV10": -1.79, "HSE06-D3(BJ)": -1.63, "rev-vdW-DF2": -1.55, "RPBE": -0.84, "ωB97M-V": -1.74}, {"member": "CF₄", "note": "O* + CF₄ → O–CF₃* + F*. Its own record lists a doubt.", "r²SCAN+rVV10": -0.45, "HSE06-D3(BJ)": -0.34, "rev-vdW-DF2": -0.31, "RPBE": 0.12}, {"member": "COF₂", "note": "O* + COF₂ → O–COF* + F*. The gas is bound as an adduct, by its C to the surface's O. Its own record lists a doubt.", "r²SCAN+rVV10": -1.33, "HSE06-D3(BJ)": -1.2, "rev-vdW-DF2": -1.08, "RPBE": -0.32, "ωB97M-V": -1.29}, {"member": "MoF₆", "note": "O* + MoF₆ → O–MoF₅* + F*. The gas is bound as an adduct, by its Mo to the surface's O. A ligand has all but passed to the surface. Its own record lists a doubt.", "r²SCAN+rVV10": -2.39, "HSE06-D3(BJ)": -2.2, "rev-vdW-DF2": -2.04, "RPBE": -1.14, "ωB97M-V": -2.29}, {"member": "NbF₅", "note": "O* + NbF₅ → O–NbF₄* + F*. The gas is bound as an adduct, by its Nb to the surface's O.", "r²SCAN+rVV10": -4.57, "HSE06-D3(BJ)": -4.34, "rev-vdW-DF2": -3.99, "RPBE": -2.5, "ωB97M-V": -4.4}, {"member": "SiF₄", "note": "O* + SiF₄ → O–SiF₃* + F*. The gas is bound as an adduct, by its Si to the surface's O. A ligand has all but passed to the surface. Its own record lists a doubt.", "r²SCAN+rVV10": -2.3, "HSE06-D3(BJ)": -2.2, "rev-vdW-DF2": -2.01, "RPBE": -1.2, "ωB97M-V": -2.25}, {"member": "TiF₄", "note": "O* + TiF₄ → O–TiF₃* + F*. The gas is bound as an adduct, by its Ti to the surface's O.", "r²SCAN+rVV10": -4.55, "HSE06-D3(BJ)": -4.37, "rev-vdW-DF2": -3.98, "RPBE": -2.75, "ωB97M-V": -4.33}], "agreement": {"margin": 0.03, "all methods but RPBE": {"on_each_member's_sign": {"agree": 7, "disagree": 0}, "on_each_pair's_order": {"agree": 19, "disagree": 0, "too_close_to_tell": 2}}, "all methods": {"on_each_member's_sign": {"agree": 6, "disagree": 1}, "on_each_pair's_order": {"agree": 19, "disagree": 2}}, "HSE06-D3(BJ) against r²SCAN+rVV10": {"on_each_member's_sign": {"agree": 7, "disagree": 0}, "on_each_pair's_order": {"agree": 19, "disagree": 0, "too_close_to_tell": 2}, "mean_difference": 0.157, "mean_absolute_difference_as_percent_of_the_mean_size": 6.3, "mean_absolute_difference_in_changes_between_members_as_percent_of_their_mean_size": 3.1}, "rev-vdW-DF2 against r²SCAN+rVV10": {"on_each_member's_sign": {"agree": 7, "disagree": 0}, "on_each_pair's_order": {"agree": 19, "disagree": 0, "too_close_to_tell": 2}, "mean_difference": 0.346, "mean_absolute_difference_as_percent_of_the_mean_size": 13.9, "mean_absolute_difference_in_changes_between_members_as_percent_of_their_mean_size": 10.7}, "ωB97M-V against r²SCAN+rVV10": {"on_each_member's_sign": {"agree": 6, "disagree": 0}, "on_each_pair's_order": {"agree": 14, "disagree": 0, "too_close_to_tell": 1}, "mean_difference": 0.105, "mean_absolute_difference_as_percent_of_the_mean_size": 3.7, "mean_absolute_difference_in_changes_between_members_as_percent_of_their_mean_size": 5.3}, "RPBE against r²SCAN+rVV10": {"on_each_member's_sign": {"agree": 6, "disagree": 1}, "on_each_pair's_order": {"agree": 19, "disagree": 1, "too_close_to_tell": 1}, "mean_difference": 1.25, "mean_absolute_difference_as_percent_of_the_mean_size": 50.3, "mean_absolute_difference_in_changes_between_members_as_percent_of_their_mean_size": 33.2}}}, {"quantity": "the reaction energy, in eV"}]}